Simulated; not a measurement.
{"formula": "MnCm6Si2S14", "space_group": "P3", "property": "Bader charges", "method": {"name": "r²SCAN, with Bader's analysis of the density", "program": "our DFT code", "known_error": "In our tests on over 100 crystals, our DFT code's and VASP's mean charges of an element differed by 0.01 e in the median, and by about 0.3 e at most, in perchlorates, where our DFT code's match a calculation with all the electrons."}, "notes": ["Sites are numbered by element in the order of the structure's list, and are given only where an element's atoms differ by 0.05 e or more.", "A Bader charge is not an oxidation state: in a salt it's usually smaller, and in an alloy it also counts how the atoms share the space.", "Our own script averages the atoms' charges, and gives any maximum of the density on a bond between two like atoms of a non-metal or metalloid to those atoms.", "The values leave out spin–orbit coupling.", "The remaining notes are on the crystal's structure and ground state.", "Nearly all the compounds of Cm from which the hull is built are copies of like elements' compounds, so a missing competing phase is likelier than usual.", "r²SCAN can choose the wrong magnetic order, or give one to a crystal that really has none."], "caution": "The crystal's structure or ground state is in some doubt; see the notes after the results.", "values": {"mean_charges_e": {"Mn": 1.22, "Cm": 1.89, "Si": 2.72, "S": -1.28}, "charges_of_unlike_sites_e": {"S1": -1.36, "S2": -1.37, "S3": -1.22, "S4": -1.32, "S5": -1.23, "S6": -1.32}, "mean_basin_volumes_Å3": {"Mn": 11.1, "Cm": 19.2, "Si": 5.4, "S": 25.9}}, "structure": {"cell": {"a": 10.06, "c": 5.696}, "sites": [["Mn", "1a", 0, 0, 0.0067], ["Cm", "3d", 0.1254, 0.3571, 0.2434], ["Cm", "3d", 0.3568, 0.2312, 0.7374], ["Si", "1b", "1/3", "2/3", 0.6573], ["Si", "1c", "2/3", "1/3", 0.1492], ["S", "1b", "1/3", "2/3", 0.0246], ["S", "1c", "2/3", "1/3", 0.5171], ["S", "3d", 0.0882, 0.2472, 0.7707], ["S", "3d", 0.1105, 0.5877, 0.5119], ["S", "3d", 0.247, 0.1612, 0.2513], ["S", "3d", 0.5228, 0.1102, 0.0055]], "relaxed_in": "r²SCAN", "starting_structure": "a guess, made by putting other elements into another crystal's structure, with its cell estimated from like compounds, by learned potentials and a fit to DFT's volumes"}, "ground_state": {"method": "r²SCAN", "program": "our DFT code", "energy_above_hull_meV_per_atom": 0, "magnetic_order": "antiferromagnetic"}, "notes_on_the_results": {"notes": ["The remaining notes are on the crystal's structure and ground state.", "Without a U, the gap in r²SCAN of a compound with moments on an open d shell can be several times too narrow."]}, "run_times": {"this_property": ["Our DFT code, r²SCAN single point with Bader charges (46 atoms, 4×4×4 k-mesh, spin-polarised): 3.5 min on 16 vCPUs (Intel Xeon)."]}}